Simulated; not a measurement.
{"property": "ideal tensile strength", "host": "InP", "host_structure": "zinc-blende", "load": "tension along [1 1 1]", "guest": "Ga on 1 of 8 In sites", "cell": "In7GaP8", "series": ["The ideal strength of zinc-blende InP in tension along [1 1 1], with a guest on 1 of 8 In sites", "The ideal strength of zinc-blende InP in tension along [1 1 1], by its share of Ga on In sites"], "definition": "The crystal is stretched along [1 1 1], which is z, with its atoms and the other five stresses relaxed. The x axis is along [1 -1 0]. The guests form an ordered, neutral superlattice, whether or not so much would dissolve. Its planes of guests can set the peak, so a random solution's strength may be quite different. The ideal strength is the first peak of the true stress against the engineering strain, along a path that keeps the cell's periodicity and the symmetry that the load leaves. It is an upper bound for a crystal with no defects, and real ones usually fail far below it.", "method": "r²SCAN, PBEsol and RPBE each relaxed the crystal and followed its own path, in VASP 6.6.1 (a patched build), in a cell of 16 atoms with 216 k-points and Gaussian smearing of 0.1 eV. All values are from plane waves to 600 eV and the PAW datasets In_d_GW, Ga_h and P_h. Stresses were corrected for the basis's Pulay stress. An optimiser of ours relaxed whatever the load's symmetry leaves free, until what was left should change the stress by about 1% or 0.02 GPa, though a point, even the peak, can be some 6% high where the crystal is about to give way. The highest point was then nudged, within that symmetry, and relaxed again more tightly. A fall of under 2% or 0.1 GPa isn't counted as a peak. The peak is the highest calculated point, so its strain can be off by half a step, and its stress can be about 2% low. HSE06 is a single point at r²SCAN's peak, on 8 k-points. Its stress is the slope of its energy along that path, with r²SCAN's change to the finer mesh added, so it only estimates its own peak. The runs had no spin, and at the highest stress a start from parallel moments found no lower state. With no load, the cell was also relaxed from a shake, which found nothing over 0.015 eV lower. It was then relaxed with each unlike bond of the guest pulled open by 1 Å, which found nothing over 0.01 eV lower. The pure host's path, on its own usual k-mesh, was tested near its highest stress, and further back if it was unstable there. The test took the phonons by finite displacements (Phonopy), at the 16 wavevectors of a supercell of 32 atoms with 54 k-points, and long waves in every direction from the elastic constants under that stress. It misses instabilities at other wavevectors, and any that has healed by that strain. Wavevectors are in the conventional cell's reciprocal vectors. Gaps are those on the k-mesh. There is no spin–orbit coupling, zero-point motion or temperature.", "known_errors": "Values of this sort haven't been checked against measurements. In a sample of cases, a finer k-mesh with less smearing moved most peaks by under 1%, but several metals' by up to 7%. Where a curve pauses, the mesh can also decide whether that pause counts as the first peak, and so change the value severalfold. Single points in a second code, our DFT code, on the same structures gave most peak stresses within 2%, and all over 1 GPa within 6%. Where PBEsol's peak was estimated in the same way as HSE06's, as a test, it missed that functional's own by 1% at the median, but by over 10% in a few cases. ", "doubts": ["Some of these results are doubtful; see the notes after them."], "peak_stress_GPa": {"r2SCAN": 11.9, "PBEsol": 12.0, "RPBE": 8.88, "HSE06": 12.0}, "agreement": "The methods span 3.12 GPa, or 28% of their mean size.", "strain_at_the_peak_percent": {"r2SCAN": 13.8, "PBEsol": 15.0, "RPBE": 12.5}, "how_the_path_ends": {"r2SCAN, PBEsol and RPBE": "The stress passes through a smooth peak."}, "earlier_instability": "Whether a distortion that the path forbids sets in earlier wasn't tested. In r²SCAN, in the pure host, no tested phonon or long wave is clearly unstable at a strain of 15.0%, where the stress is 99% of its highest.", "pure_host_peak_stress_on_the_same_k_points_GPa": {"r2SCAN": 12.6, "PBEsol": 12.5, "RPBE": 9.3}, "change_from_the_pure_host_percent": {"r2SCAN": -5.4, "PBEsol": -4.0, "RPBE": -4.5}, "agreement_on_the_change": "The methods agree on the sign. They span 1.4 percentage points, or 30% of their mean size.", "unstrained_crystal": {"space_group": "F-43m (216)", "conventional_cell_to_which_the_indices_refer_as_a_mean_over_the_supercell": {"r2SCAN": {"a_ang": 5.851}, "PBEsol": {"a_ang": 5.825}, "RPBE": {"a_ang": 5.961}}, "volume_that_the_guest_adds_good_to_about_1_r2SCAN_ang3": -11.6, "structure_r2SCAN": {"cell_ang": [[-4.137, -2.388, 6.756], [4.137, -2.388, 6.756], [0.0, 4.777, 6.756]], "atoms_ang": ["P 0.000 0.000 2.425", "In 0.000 2.385 3.380", "P 0.000 2.491 5.947", "In 2.066 -1.193 3.380", "P 2.157 -1.246 5.947", "In 2.066 1.193 6.753", "P 2.068 1.194 9.289", "In -2.066 -1.193 3.380", "P -2.157 -1.246 5.947", "In -2.066 1.193 6.753", "P -2.068 1.194 9.289", "In 0.000 -2.385 6.753", "P 0.000 -2.388 9.289", "In 0.000 0.000 10.133", "P 0.000 0.000 12.666", "Ga 0.000 0.000 0.000"]}}, "path_r2SCAN": {"columns": ["strain_percent", "stress_GPa", "energy_meV_per_atom", "volume_change_percent", "strain_along_x_percent", "strain_along_y_percent", "the_Ga–P_bond_that_stretches_most_ang", "gap_eV"], "rows": ["0.0 | 0.0 | 0.0 | 0.0 | 0.0 | 0.0 | 2.425 | 0.98", "1.0 | 1.17 | 0.9 | 0.6 | -0.2 | -0.2 | 2.441 | 0.92", "2.5 | 2.89 | 5.7 | 1.4 | -0.5 | -0.5 | 2.466 | 0.82", "5.0 | 5.62 | 22.1 | 3.0 | -1.0 | -1.0 | 2.519 | 0.62", "7.5 | 8.1 | 48.4 | 4.6 | -1.4 | -1.4 | 2.586 | 0.4", "10.0 | 10.2 | 83.2 | 6.4 | -1.6 | -1.6 | 2.67 | 0.19", "12.5 | 11.7 | 124.5 | 8.4 | -1.9 | -1.9 | 2.782 | 0.0", "13.8 | 11.9 | 146.5 | 9.5 | -1.9 | -1.9 | 2.939 | 0.0", "15.0 | 11.7 | 168.9 | 10.7 | -1.9 | -1.9 | 3.176 | 0.0", "17.5 | 11.4 | 212.1 | 12.9 | -2.0 | -2.0 | 3.562 | 0.0"]}, "path_PBEsol_strain_percent_and_stress_GPa": "0.0 0.0; 1.0 1.11; 2.5 2.74; 5.0 5.38; 7.5 7.78; 10.0 9.82; 12.5 11.4; 14.3 12.0; 15.0 12.0; 15.6 11.9; 16.2 11.7; 17.5 11.3", "path_RPBE_strain_percent_and_stress_GPa": "0.0 0.0; 1.0 1.0; 2.5 2.44; 5.0 4.68; 7.5 6.58; 10.0 8.13; 12.5 8.88; 13.8 8.74; 15.0 8.47", "at_the_highest_stress_r2SCAN": {"space_group": "R3m (160)", "stresses_xx_yy_zz_yz_xz_xy_GPa_tension_positive": [0.0, 0.0, 11.9, 0.0, 0.0, 0.0], "bonds_in_the_cell_with_their_lengths_unstrained_and_here_ang": ["1 Ga–P: 2.42 to 2.94", "3 In–P: 2.57 to 2.85", "1 In–P: 2.53 to 2.79", "3 In–P: 2.54 to 2.77", "3 In–P: 2.53 to 2.57", "9 In–P: 2.54 to 2.57", "6 In–P: 2.57 to 2.60", "3 In–P: 2.57 to 2.57", "3 Ga–P: 2.42 to 2.41"], "structure": {"cell_ang": [[-4.058, -2.343, 7.684], [4.058, -2.343, 7.684], [0.0, 4.686, 7.684]], "atoms_ang": ["P 0.000 0.000 2.765", "In 0.000 2.316 3.875", "P 0.000 2.411 6.728", "In 2.006 -1.158 3.875", "P 2.088 -1.205 6.728", "In 2.040 1.178 7.767", "P 2.032 1.173 10.538", "In -2.006 -1.158 3.875", "P -2.088 -1.205 6.728", "In -2.040 1.178 7.767", "P -2.032 1.173 10.538", "In 0.000 -2.356 7.767", "P 0.000 -2.346 10.538", "In 0.000 0.000 11.579", "P 0.000 0.000 14.371", "Ga 0.000 0.000 -0.174"]}}, "gaps_there_on_HSE06's_mesh_eV": {"HSE06": 0.34, "r2SCAN": 0.0}, "notes_on_the_results": {"doubts": ["HSE06's estimate is rough, since on its coarser k-mesh the same estimate of r²SCAN's own stress is 7% off."]}, "run_times": ["r²SCAN relaxation of the crystal, in VASP, 2 runs (2 atoms): 41 to 186 s each on 16 vCPUs (AMD EPYC, Intel Xeon).", "r²SCAN relaxations of the crystal with its guest, in VASP (16 atoms): 5,587 s on 32 vCPUs (AMD EPYC).", "r²SCAN relaxation of the crystal, in VASP (16 atoms): 6,309 s on 32 vCPUs (AMD EPYC).", "r²SCAN relaxations along the path, in VASP, 6 runs (16 atoms): 1,333 to 2,468 s each on 32 vCPUs (AMD EPYC, Intel Xeon).", "r²SCAN relaxations along the path, in VASP, 3 runs (2 atoms): 285 to 1,299 s each on 16 vCPUs (AMD EPYC).", "r²SCAN phonons and stiffness of the unstrained crystal, in VASP (32 atoms): 2,566 s on 32 vCPUs (AMD EPYC).", "r²SCAN phonons and stiffness of the strained crystal, in VASP (32 atoms): 4,723 s on 32 vCPUs (AMD EPYC).", "r²SCAN single point at the peak, and a trial of moments, in VASP (16 atoms): 2,966 s on 32 vCPUs (AMD EPYC).", "HSE06 single point at the peak, in VASP (16 atoms): 1,400 s on 32 vCPUs (Intel Xeon).", "r²SCAN single point at the peak, in VASP (16 atoms): 357 s on 32 vCPUs (AMD EPYC).", "PBEsol relaxation of the crystal, in VASP (16 atoms): 222 s on 32 vCPUs (AMD EPYC).", "PBEsol relaxations along the path, in VASP, 3 runs (16 atoms): 568 to 1,757 s each on 32 vCPUs (AMD EPYC, Intel Xeon).", "PBEsol relaxation of the crystal, in VASP (2 atoms): 33 s on 16 vCPUs (AMD EPYC).", "PBEsol relaxations along the path, in VASP (2 atoms): 421 s on 16 vCPUs (AMD EPYC).", "RPBE relaxation of the crystal, in VASP (16 atoms): 310 s on 32 vCPUs (AMD EPYC).", "RPBE relaxations along the path, in VASP, 3 runs (16 atoms): 447 to 1,761 s each on 32 vCPUs (AMD EPYC).", "RPBE relaxation of the crystal, in VASP (2 atoms): 25 s on 16 vCPUs (Intel Xeon).", "RPBE relaxations along the path, in VASP (2 atoms): 306 s on 16 vCPUs (AMD EPYC)."]}